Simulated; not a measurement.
{"series": "Adsorption of the compounds MCl4 on θ-TaN(0001), with a full layer of NH in the places of the next N", "what_changes": "the central atom M", "about": "These values are gathered from the members' own records, and the series may have further members that aren't given here. A pair of members is compared in the methods that have both. The methods disagree on it if two put it in opposite orders, each by more than any stated margin, and it's otherwise too close to tell if one is within that margin. Signs are counted likewise. A percentage is null where the mean size is within the margin. Agreement between methods doesn't show that they're right.", "quantities": [{"quantity": "adsorption energy, in eV", "methods_and_checks": ["Plane-wave PAW DFT, with one adsorbate in a periodic slab's cell. A learned potential proposed the poses, r²SCAN+rVV10 relaxed the best, and the other functionals took its lowest structure, which they relaxed again on metals and left as it was elsewhere, so another form may be lower in them. Each value is for the lowest structure found in which the adsorbate stays whole, counted from the clean slab and the free adsorbate, and is negative for binding. A member that reacted in every start, or in effect in its lowest structure, is missing. Reactions weren't searched for and no barrier was calculated, so a member with no remark on a lower product may be only metastable too. Members can also differ in their cell, as each one's coverage shows, and unlike surfaces in their slab's thickness and in how fully they're ended."], "members": [{"member": "SiCl4", "note": "1.1 per nm²; no bond to the surface; its class is unchecked against measurements", "r²SCAN+rVV10": -0.42, "rev-vdW-DF2": -0.36, "vdW-DF2": -0.4}, {"member": "TiCl4", "note": "1.1 per nm²; hydrogen-bonded; counted from a magnetic state of the clean slab, 0.07 eV below its first in r²SCAN+rVV10; its class is unchecked against measurements", "r²SCAN+rVV10": -0.92, "rev-vdW-DF2": -0.76, "vdW-DF2": -0.83}, {"member": "ZrCl4", "note": "1.1 per nm²; Zr bonded to the surface's N at 2.30 Å, hydrogen-bonded; its class is unchecked against measurements", "r²SCAN+rVV10": -1.55, "rev-vdW-DF2": -1.23, "vdW-DF2": -0.54}, {"member": "HfCl4", "note": "1.1 per nm²; Hf bonded to the surface's N at 2.28 Å, hydrogen-bonded; its class is unchecked against measurements", "r²SCAN+rVV10": -1.46, "rev-vdW-DF2": -1.13, "vdW-DF2": -0.42}], "agreement": {"margin": 0.05, "all methods": {"on_each_member's_sign": {"agree": 4, "disagree": 0}, "on_each_pair's_order": {"agree": 3, "disagree": 2, "too_close_to_tell": 1}}, "rev-vdW-DF2 against r²SCAN+rVV10": {"on_each_member's_sign": {"agree": 4, "disagree": 0}, "on_each_pair's_order": {"agree": 6, "disagree": 0}, "mean_difference": 0.218, "mean_absolute_difference_as_percent_of_the_mean_size": 20.0, "mean_absolute_difference_in_changes_between_members_as_percent_of_their_mean_size": 24.7}, "vdW-DF2 against r²SCAN+rVV10": {"on_each_member's_sign": {"agree": 4, "disagree": 0}, "on_each_pair's_order": {"agree": 3, "disagree": 2, "too_close_to_tell": 1}, "mean_difference": 0.54, "mean_absolute_difference_as_percent_of_the_mean_size": 49.7, "mean_absolute_difference_in_changes_between_members_as_percent_of_their_mean_size": 101.3}}}]}